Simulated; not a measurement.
{"material": "amorphous Si₅₇Ta₄₃ oxynitride with 35% N", "family": "silicate, aluminate and oxynitride glasses", "design": {"Al": 0, "Mg": 0, "Sr": 0, "La": 0, "Y": 0, "Sc": 0, "Ta": 43, "Ti": 0, "nitrogen": 35}, "nominal_atomic_percent": {"Si": 19.76, "Ta": 14.9, "O": 42.47, "N": 22.87}, "method": "One small cell of this glass, which a learned potential quenched from the melt. r²SCAN in the DFT code relaxed the atoms without spin, in a cell whose volume the potential had set, and HSE06 was run on the result. A gap lies between a cell's highest filled and lowest empty levels at Γ, so tail and defect states count. The formation energy is from the elements' crystals and O₂ and N₂ molecules, with no correction. The quench is many orders of magnitude faster than any real melt's, and the glass has no hydrogen or pores, so a deposited film may be denser or lighter. This composition may crystallise, unmix or lose nitrogen when it is really melted.", "check_against_measurements": "None of these values has been checked against measurements.", "atoms_in_the_cell": {"N": 18, "O": 33, "Si": 15, "Ta": 12}, "shows_crystalline_order": false, "formation_energy_ev_per_atom": -2.132, "r2scan_gap_ev": 2.408, "hse06_gap_ev": 3.262, "relaxation": {"converged": true, "steps": 14, "energy_change_ev": -0.511, "largest_force_left_ev_per_angstrom": 0.063}, "structure_from_the_learned_potential": {"cubic_cell_side_angstrom": 10.387, "positions_angstrom": {"N": [[9.937, 0.463, 4.048], [10.237, 1.537, 8.948], [2.865, 8.638, 6.916], [3.814, 4.224, 5.939], [0.28, 2.452, 6.024], [3.34, 6.274, 8.065], [8.281, 7.794, 6.412], [2.435, 1.286, 4.358], [5.244, 1.958, 0.392], [2.647, 8.86, 4.106], [4.502, 6.822, 5.172], [1.041, 5.622, 5.728], [8.094, 2.185, 7.284], [3.358, 0.176, 1.751], [0.87, 10.356, 6.238], [3.161, 8.907, 9.644], [5.315, 9.199, 7.696], [0.261, 8.062, 5.417]], "O": [[5.582, 1.918, 5.953], [7.451, 4.848, 2.098], [3.527, 5.327, 3.31], [5.088, 3.291, 8.435], [4.097, 8.002, 1.753], [8.917, 6.058, 0.331], [2.287, 3.096, 7.673], [8.478, 5.979, 4.141], [9.365, 8.598, 1.355], [7.452, 0.148, 5.509], [1.08, 5.469, 8.674], [10.233, 0.948, 1.448], [3.527, 2.865, 2.192], [7.377, 0.551, 1.82], [8.673, 9.989, 7.687], [0.264, 7.813, 9.639], [7.969, 8.146, 9.576], [6.878, 4.238, 10.078], [3.243, 0.829, 7.748], [7.519, 0.897, 9.655], [6.236, 7.104, 3.115], [2.334, 1.966, 10.37], [9.194, 3.444, 0.477], [6.19, 6.759, 7.79], [1.211, 3.878, 1.41], [5.539, 9.727, 0.336], [4.868, 9.938, 3.849], [9.058, 4.716, 6.6], [5.989, 4.79, 4.266], [2.338, 6.27, 0.705], [8.423, 8.892, 3.86], [4.291, 4.489, 0.283], [8.047, 2.779, 4.948]], "Si": [[3.217, 0.044, 3.538], [9.239, 7.625, 0.062], [3.598, 1.716, 1.051], [7.198, 1.683, 5.865], [0.84, 1.191, 4.863], [5.442, 3.514, 10.037], [1.769, 8.865, 5.609], [4.46, 5.174, 4.672], [8.132, 4.667, 0.645], [9.083, 3.149, 6.21], [6.432, 0.7, 0.479], [8.602, 1.076, 8.459], [7.048, 5.708, 3.405], [3.647, 9.61, 8.102], [3.996, 9.285, 0.737]], "Ta": [[9.556, 6.368, 5.631], [0.386, 2.354, 0.442], [4.589, 8.085, 3.602], [8.963, 10.085, 2.507], [4.519, 7.361, 7.021], [2.944, 4.615, 1.649], [1.176, 1.481, 7.53], [2.101, 5.025, 7.093], [7.183, 8.406, 7.886], [2.021, 7.029, 9.46], [4.19, 2.653, 6.975], [9.201, 9.48, 5.583]]}}, "structure_relaxed_by_dft": {"cubic_cell_side_angstrom": 10.387, "positions_angstrom": {"N": [[10.012, 0.425, 4.087], [10.209, 1.554, 8.967], [2.685, 8.432, 7.199], [3.809, 4.188, 5.862], [0.245, 2.362, 6.1], [3.329, 6.048, 8.103], [8.29, 7.752, 6.378], [2.523, 1.37, 4.47], [5.215, 1.96, 0.378], [2.773, 8.937, 4.322], [4.475, 6.815, 5.228], [1.055, 5.549, 5.61], [8.045, 2.171, 7.317], [3.372, 0.22, 1.836], [0.939, 10.312, 6.269], [3.222, 8.929, 9.709], [5.253, 9.077, 7.605], [0.274, 8.038, 5.435]], "O": [[5.598, 1.89, 5.908], [7.365, 4.941, 2.048], [3.573, 5.396, 3.23], [5.05, 3.213, 8.359], [4.084, 8.04, 1.851], [8.884, 6.11, 0.304], [2.286, 3.026, 7.667], [8.541, 5.925, 4.118], [9.316, 8.695, 1.285], [7.479, 0.116, 5.53], [0.889, 5.688, 8.443], [10.262, 1.081, 1.518], [3.486, 2.97, 2.128], [7.401, 0.605, 1.845], [8.716, 9.983, 7.69], [0.259, 7.881, 9.632], [7.948, 8.151, 9.508], [6.871, 4.215, 10.021], [3.22, 0.739, 7.743], [7.492, 0.85, 9.66], [6.28, 7.158, 3.245], [2.277, 1.929, 0.04], [9.162, 3.501, 0.526], [6.231, 6.693, 7.792], [1.252, 3.99, 1.28], [5.558, 9.726, 0.42], [4.946, 9.98, 3.81], [9.092, 4.692, 6.611], [5.992, 4.804, 4.257], [2.393, 6.347, 0.488], [8.452, 8.917, 3.828], [4.286, 4.491, 0.176], [8.076, 2.738, 4.97]], "Si": [[3.275, 0.097, 3.644], [9.23, 7.676, 0.006], [3.57, 1.74, 1.079], [7.21, 1.643, 5.867], [0.908, 1.171, 4.909], [5.422, 3.49, 9.947], [1.782, 8.806, 5.738], [4.447, 5.19, 4.638], [8.085, 4.725, 0.618], [9.059, 3.122, 6.261], [6.427, 0.712, 0.511], [8.579, 1.052, 8.467], [7.067, 5.734, 3.427], [3.652, 9.548, 8.118], [4.006, 9.311, 0.822]], "Ta": [[9.597, 6.335, 5.634], [0.365, 2.422, 0.433], [4.625, 8.136, 3.671], [8.97, 10.112, 2.524], [4.5, 7.176, 7.109], [2.969, 4.719, 1.541], [1.174, 1.41, 7.588], [1.959, 4.944, 7.08], [7.176, 8.356, 7.812], [2.028, 7.168, 9.266], [4.156, 2.617, 6.836], [9.264, 9.492, 5.602]]}}, "run_times": ["a learned potential's quench at 7 K/ps in LAMMPS, 4 melts to a run, 4 runs (398 to 401 atoms): 3,005 to 3,061 s each on 4 vCPUs (Intel Xeon).", "a learned potential's quench of 6 small cells in LAMMPS (78 atoms): 261 s on 4 vCPUs (AMD EPYC).", "r²SCAN relaxation, 6 runs (78 to 81 atoms): 46 to 140 s each on 16 vCPUs (AMD EPYC, Intel Xeon).", "r²SCAN single point, 6 runs (78 to 81 atoms): 5 to 15 s each on 16 vCPUs (AMD EPYC, Intel Xeon).", "HSE06 single point, 6 runs (78 to 81 atoms): 18 to 31 s each on 16 vCPUs (AMD EPYC, Intel Xeon)."]}